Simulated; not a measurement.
{"formula": "Ir6ZnGa5", "space_group": "Cmmm", "property": "plasma frequency and Fermi velocity", "method": {"name": "r²SCAN", "program": "The DFT code and BoltzTraP2 26.3.1", "known_error": "In our tests on 28 metals, its plasma frequencies missed the measured ones by 13% in the median and were mostly too high, most of all in the magnets Fe and FeSn, at 1.7 and 2.6 times the measured."}, "notes": ["BoltzTraP2 interpolated the bands from 1368 irreducible k-points. The sums over the Fermi surface are at 300 K, without spin–orbit coupling. The plasma frequency is Drude's, unscreened. All electrons are taken to have one mean free path λ, which isn't calculated. Correlations that make electrons heavier are left out."], "structure": {"cell": {"a": 4.267, "b": 12.807, "c": 6.035}, "sites": [["Ir", "4k", 0, 0, 0.2544], ["Ir", "8n", 0, 0.3316, 0.2503], ["Zn", "2b", 0.5, 0, 0], ["Ga", "2c", 0.5, 0, 0.5], ["Ga", "4i", 0, 0.1634, 0], ["Ga", "4j", 0, 0.1669, 0.5]], "relaxed_in": "r²SCAN", "starting_structure": "a guess, made by putting other elements into a known structure and scaling its cell"}, "values": {"plasma_frequency_eV": 5.12, "rms_fermi_velocity_1e5_m_per_s": 10.1, "resistivity_times_mean_free_path_1e-16_ohm_m2": 21.2, "lowest_plasma_frequency_eV": 5.12, "highest_plasma_frequency_eV": 5.14, "resistivity_times_mean_free_path_along_best_axis_1e-16_ohm_m2": 21.1, "resistivity_times_mean_free_path_along_worst_axis_1e-16_ohm_m2": 21.4}, "ground_state": {"method": "r²SCAN", "program": "dft", "energy_above_hull_meV_per_atom": 0, "magnetic_order": "none"}, "notes_on_the_results": {"notes": ["The plasma frequency is 5.14 eV along b, 5.12 along c and 5.12 along a, with a root mean square of 5.12. On their own k-mesh, these sums have 0.14 states per eV and atom at the Fermi level.", "The resistivity times λ is 21.1 × 10⁻¹⁶ Ω m² along a, 21.1 along c and 21.4 along b, with a harmonic mean of 21.2.", "The remaining notes are on the crystal's structure and ground state.", "Spin–orbit coupling takes the ground state's density of states at the Fermi level from 0.14 to 0.11 per eV per atom."]}, "run_times": {"this_property": ["r²SCAN single point with band energies, 8 runs (12 atoms, 270 k-points): from 6 s (bands at 216 k-points) to 34 s (bands at 684 k-points) on 16 vCPUs, summing to 2.4 min.", "BoltzTraP2, band interpolation and Boltzmann transport, 4 runs (12 atoms, 7 bands): from 13 s (88 irreducible k-points) to 23 s (1,368 irreducible k-points) on 4 vCPUs (Intel Xeon), summing to 65 s.", "Together these used 43 vCPU-minutes."]}}